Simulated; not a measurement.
{"material": "Pna2₁ BeSiN₂(100) on I4₁/a NbO₂(100)", "family": "junctions of semiconductors and insulators", "design": {"substrate": "NbO2", "film": "BeSiN2", "fit": 1}, "method": "One abrupt interface between two stoichiometric slabs in vacuum, at 0 K, with the film strained to the substrate. Indices are on the axes of each space group's standard setting. Each crystal was relaxed beforehand in r²SCAN+rVV10 in VASP. The learned potential PET-MAD ranked its faces and endings, and with D3 chose the arrangement, and but for magnetic metals and some other magnets set the film's thinning and inner displacements and each slab's far face, which DFT holds as they are. r²SCAN+rVV10 in our DFT code (PAW, 480 eV, dipole correction) relaxed up to 6 Å on each side of the interface, and the same atoms of each slab alone, for up to three pairs of endings. The values are those of the pair with the highest work of separation less the cost of its two cuts, which is the potential's less what the bare slabs gain in DFT. Band edges are those of the unstrained bulk crystals in HSE06, plus any spin–orbit shift from r²SCAN in VASP, lined up by the atoms' potentials in each slab's middle, and followed to the interface along any field there.", "check_against_measurements": {"summary": "The valence offsets were compared with published measurements on 103 pairs, whatever face was measured, and the conduction offsets on 40, many of them derived from measured gaps. They were 0.91 and 0.93 eV off (root mean square). Half of the valence offsets were within 0.38 eV, but 19 missed by over 1 eV, and the worst by 3.9 eV. Sorted afterwards, those with a face that is said to be made neutral by a partly filled plane, or with a warning of a field, did no better than predicting no change, and those with a gap of over 6 eV were about 1.2 eV off. The work and the dipole are unchecked. About a fifth of the library was added after this comparison: most of its magnets, ordered alloys and semimetals, every crystal of over 24 atoms, and those with Pr, Nd or a noble gas.", "properties": {"valence offset": {"bar": "missed, with a mean error in a change of 0.92 eV, against a bar of 0.35 and 1.76 for predicting no change", "least_change_taken_as_resolved": "0.95 eV"}, "conduction offset": {"bar": "missed, with a mean error in a change of 0.70 eV, against a bar of 0.35 and 1.42 for predicting no change", "least_change_taken_as_resolved": "0.95 eV"}}}, "known_limit": "Our DFT code often warns that a k-mesh, which is shifted off Γ, lacks the crystal's symmetry. For 107 bulk crystals with that warning, the HSE06 gaps were within 0.1 eV of VASP's. Its effect on the slabs is untested.", "warnings": ["Only those faces of NbO₂ that have small cells were tried, so it may have one of lower energy.", "Nothing tests how far the two crystals would react in time, or whether this interface could be grown. Other faces, endings or oxygen contents can give very different values."], "caution": "Some of these results are doubtful; see the notes after them.", "substrate": {"formula": "NbO2", "space_group": "I4_1/a", "lattice_lengths_A": [13.685, 13.685, 5.986], "face": "(100)", "cells_in_the_ending": 1, "outer_planes_before_relaxing": "O₄, Nb₈O₈ at 1.5 Å, O₄ at 3.0 Å", "on_the_relaxed_bare_face": "each element's outermost atom lies at a depth of 0.0 Å for O and 1.1 Å for Nb", "hse06_gap_eV": 1.52, "r2scan_rvv10_gap_without_spin_orbit_coupling_eV": 0.72, "spin_orbit_coupling_included": true, "bare_ionisation_energy_eV": 4.9, "bare_electron_affinity_eV": 3.38}, "film": {"formula": "BeSiN2", "space_group": "Pna2_1", "lattice_lengths_A": [4.969, 5.739, 4.672], "face": "(100)", "cells_in_the_ending": 1, "outer_planes_before_relaxing": "BeSiN₂, BeSiN₂ at 0.8 Å, BeSiN₂ at 2.5 Å", "on_the_relaxed_bare_face": "each element's outermost atom lies at a depth of 0.0 Å for N, 0.2 Å for Be and 0.2 Å for Si", "note": "The lattice lengths are the unstrained crystal's, and the bare levels the strained film's.", "hse06_gap_eV": 6.5, "r2scan_rvv10_gap_without_spin_orbit_coupling_eV": 5.76, "spin_orbit_coupling_included": false, "bare_ionisation_energy_eV": 7.53, "bare_electron_affinity_eV": 1.02}, "fit": "3 cells of BeSiN₂(100) on 1 of NbO₂(100), with [010] along [001], in 81.9 Å² and 360 atoms; the film is strained by +4.3% and −2.4% in the plane and −0.5% along its normal", "values": {"valence_offset_eV": -1.71, "conduction_offset_eV": 3.28, "work_of_separation_J_per_m2": 1.76, "shortest_distance_across_A": 1.59, "interface_dipole_eV": 0.92, "alignment": "straddling (type I), with the lower conduction edge in NbO₂ and the higher valence edge in NbO₂"}, "standard_errors": {"work_of_separation_J_per_m2": 0.03, "valence_offset_eV": 0.01, "conduction_offset_eV": 0.01, "interface_dipole_eV": 0.02}, "definitions": {"valence_offset_eV": "The film's valence edge less the substrate's.", "conduction_offset_eV": "The film's conduction edge less the substrate's.", "work_of_separation_J_per_m2": "The energy to part the interface into two relaxed slabs, with the film still strained.", "shortest_distance_across_A": "The shortest distance between an atom of the substrate and one of the film.", "interface_dipole_eV": "How far joining raises the film's levels against the substrate's, from where a common vacuum level puts them.", "standard_errors": "Rough allowances for tied endings, a field in a slab, charge in r²SCAN's bands or a semimetal's gap on the k-mesh. They aren't statistical, and leave out the method's own error."}, "search": ["the learned potential PET-MAD, with D3's dispersion, relaxed 32 placings of 2 pairs of endings, and has a work of separation of 1.80 J/m² for this one", "NbO₂ ends, before relaxing and in one cell of its face, in O₄, Nb₈O₈ at 1.5 Å, O₄ at 3.0 Å", "BeSiN₂ ends, before relaxing and in one cell of its face, in BeSiN₂, BeSiN₂ at 0.8 Å, BeSiN₂ at 2.5 Å"], "other_endings": ["in the same DFT with NbO₂ ending in another arrangement of the same planes, which ranks 0.05 J/m² behind: valence offset −1.69 eV, conduction offset +3.30 eV, dipole +0.95 eV and work of separation 1.71 J/m², with a bare ionisation energy of 4.89 eV for NbO₂ and Be–O nearest across (its joined cell's furthest atom, of O, moved 1.56 Å; less sure, for a field in a slab, next to no gap in the joined cell, states deep in a bare slab's gap and a rearranged joined cell)", "another pair of endings ties with the first, in this ranking or in the potential's alone, so its values could have come first"], "bonding": "shortest distance across 1.59 Å (Be–O, the film's atom first); contacts within 1.17 times their covalent radii and 0.7 Å of both atoms' shortest: Be–O 2.4 per nm² at 1.59–1.63 Å, Si–O 2.4 per nm² at 1.64–1.67 Å, N–Nb 6.1 per nm² at 2.15–2.65 Å, Si–Nb 2.4 per nm² at 2.62–2.91 Å, Be–Nb 2.4 per nm² at 2.97–2.98 Å", "structure": {"cell_A": [[5.986, 0.0, 0.0], [0.0, 13.685, 0.0], [0.0, 0.0, 57.6]], "symbols": "O O O O Nb Nb O O Nb Nb O O Nb Nb O O O O Nb Nb O O O O O O O O Nb Nb O O O O Nb Nb O O Nb Nb O O Nb Nb O O O O O O O O Nb Nb O O Nb Nb O O Nb Nb O O O O Nb Nb O O O O O O O O Nb Nb O O O O Nb Nb O O Nb Nb O O Nb Nb O O O O O O O O Nb Nb Nb Nb O O O O Nb Nb O O O O Nb Nb O O O O O O O O Nb Nb O O O O Nb Nb O O Nb Nb O O Nb Nb O O O O O O O O Nb Nb O O Nb Nb O O Nb Nb O O O O Nb Nb O O O O O O O O Nb Nb O O O O Nb Nb O O Nb Nb O O Nb Nb O O O O N Si Be N N Be Si N Si N Be N N Be Si N Si N Be N N Be Si N N Si Be N N Be Si N Si N Be N N Be Si N Si N Be N N Be Si N Si N Be N N Be Si N N Si Be N N Be Si N Si N Be N N Be Si N Si N Be N N Be Si N N Si Be N N Be Si N Si N Be N N Be Si N Si N Be N N Be Si N Si N Be N N Be Si N N Si Be N N Be Si N Si N Be N N Be Si N Si N Be N N Be Si N N Si Be N N Be Si N Si N Be N N Be Si N Si N Be N N Be Si N Si N Be N N Be Si N", "substrate_atoms": 192, "positions_from_the_learned_potential_A": [[5.25, 8.52, 7.18], [5.23, 1.68, 7.18], [2.24, 8.53, 7.2], [2.25, 1.69, 7.2], [5.43, 11.94, 8.69], [5.05, 5.1, 8.7], [3.69, 13.24, 8.35], [0.79, 6.4, 8.34], [0.74, 8.35, 8.39], [3.75, 1.51, 8.39], [0.77, 3.79, 8.39], [3.71, 10.64, 8.38], [3.75, 8.68, 8.34], [0.73, 1.84, 8.34], [3.69, 3.66, 8.29], [0.8, 10.5, 8.29], [0.8, 13.36, 8.24], [3.69, 6.52, 8.25], [2.39, 5.1, 8.87], [2.1, 11.94, 8.87], [2.24, 8.53, 9.81], [2.24, 1.68, 9.81], [5.23, 8.52, 9.79], [5.24, 1.67, 9.79], [4.97, 12.09, 10.48], [5.51, 5.25, 10.48], [2.31, 12.0, 10.68], [2.18, 5.16, 10.68], [2.05, 1.79, 11.84], [2.44, 8.63, 11.84], [3.7, 7.06, 11.87], [0.79, 0.22, 11.87], [0.73, 3.3, 11.89], [3.75, 10.14, 11.89], [0.54, 11.92, 11.89], [3.94, 5.08, 11.89], [3.75, 3.12, 11.83], [0.73, 9.96, 11.83], [3.86, 12.21, 12.09], [0.64, 5.37, 12.09], [0.78, 7.3, 11.9], [3.7, 0.45, 11.9], [5.1, 8.6, 12.07], [5.37, 1.76, 12.06], [2.25, 11.97, 13.33], [2.24, 5.13, 13.33], [5.19, 11.98, 13.48], [5.29, 5.13, 13.48], [2.3, 1.71, 13.83], [2.19, 8.55, 13.83], [5.23, 1.71, 13.99], [5.25, 8.56, 13.99], [2.42, 5.13, 15.24], [2.07, 11.97, 15.24], [0.73, 6.49, 15.36], [3.76, 13.33, 15.36], [3.59, 1.56, 15.36], [0.9, 8.4, 15.36], [3.75, 10.6, 15.37], [0.74, 3.75, 15.37], [0.93, 1.84, 15.37], [3.56, 8.68, 15.37], [0.7, 10.44, 15.37], [3.79, 3.6, 15.37], [3.81, 6.67, 15.38], [0.68, 13.52, 15.38], [5.39, 11.97, 15.52], [5.08, 5.13, 15.52], [5.22, 1.72, 16.72], [5.25, 8.56, 16.72], [2.31, 1.71, 16.91], [2.18, 8.55, 16.91], [2.18, 5.14, 17.25], [2.31, 11.98, 17.25], [5.25, 5.13, 17.44], [5.22, 11.97, 17.44], [5.08, 8.56, 18.64], [5.39, 1.72, 18.64], [0.68, 0.17, 18.79], [3.81, 7.01, 18.79], [3.79, 10.09, 18.79], [0.7, 3.25, 18.79], [3.56, 5.0, 18.79], [0.93, 11.84, 18.79], [0.74, 9.93, 18.79], [3.75, 3.09, 18.79], [0.9, 5.28, 18.8], [3.59, 12.12, 18.8], [3.76, 0.36, 18.8], [0.73, 7.2, 18.8], [2.07, 1.71, 18.92], [2.42, 8.55, 18.92], [5.25, 5.13, 20.17], [5.23, 11.97, 20.17], [2.19, 5.13, 20.33], [2.3, 11.98, 20.33], [5.29, 8.55, 20.68], [5.19, 1.71, 20.68], [2.24, 8.56, 20.83], [2.25, 1.71, 20.83], [5.42, 11.97, 22.08], [5.06, 5.13, 22.08], [0.59, 8.4, 22.21], [3.89, 1.56, 22.21], [3.73, 13.33, 22.21], [0.76, 6.49, 22.21], [0.76, 3.75, 22.21], [3.73, 10.6, 22.21], [3.92, 8.68, 22.21], [0.57, 1.84, 22.21], [3.69, 3.6, 22.21], [0.8, 10.44, 22.21], [0.81, 13.52, 22.22], [3.68, 6.67, 22.22], [2.4, 5.13, 22.36], [2.09, 11.97, 22.36], [2.23, 8.56, 23.57], [2.26, 1.72, 23.57], [5.3, 8.55, 23.75], [5.17, 1.71, 23.75], [5.17, 11.98, 24.09], [5.3, 5.14, 24.09], [2.26, 11.97, 24.28], [2.23, 5.13, 24.28], [2.09, 1.72, 25.49], [2.4, 8.56, 25.49], [3.68, 7.01, 25.63], [0.81, 0.17, 25.63], [0.8, 3.25, 25.63], [3.69, 10.09, 25.63], [0.57, 11.84, 25.63], [3.92, 5.0, 25.63], [3.73, 3.09, 25.64], [0.76, 9.93, 25.64], [3.89, 12.12, 25.64], [0.59, 5.28, 25.64], [0.76, 7.2, 25.64], [3.73, 0.36, 25.64], [5.06, 8.55, 25.76], [5.42, 1.71, 25.76], [2.25, 11.97, 27.01], [2.24, 5.13, 27.01], [5.19, 11.98, 27.17], [5.29, 5.13, 27.17], [2.3, 1.71, 27.52], [2.19, 8.55, 27.52], [5.23, 1.71, 27.68], [5.25, 8.56, 27.68], [2.4, 5.12, 28.95], [2.05, 11.93, 28.89], [0.73, 6.45, 29.1], [3.74, 13.31, 28.85], [3.59, 1.49, 29.02], [0.9, 8.38, 29.12], [3.74, 10.59, 29.1], [0.75, 3.77, 29.09], [0.94, 1.82, 29.04], [3.59, 8.66, 29.11], [0.68, 10.39, 29.07], [3.76, 3.61, 29.09], [3.78, 6.64, 29.06], [0.7, 13.5, 28.88], [5.41, 11.95, 29.08], [5.08, 5.12, 29.34], [5.23, 1.65, 30.28], [5.22, 8.45, 30.49], [2.25, 1.46, 30.49], [2.23, 8.6, 30.68], [2.21, 5.28, 31.18], [2.4, 12.28, 30.8], [5.23, 5.28, 31.29], [5.1, 12.37, 30.93], [5.07, 8.79, 32.54], [5.26, 2.03, 32.18], [0.69, 0.59, 32.35], [3.62, 7.18, 32.65], [3.79, 10.35, 32.29], [0.82, 3.05, 31.77], [3.53, 5.13, 32.71], [0.77, 12.06, 32.01], [0.71, 10.19, 32.24], [3.65, 3.07, 31.84], [0.93, 5.28, 32.76], [3.62, 12.29, 32.3], [3.79, 0.61, 32.41], [0.91, 7.25, 32.76], [2.22, 1.84, 32.62], [2.43, 8.82, 32.68], [5.27, 3.69, 33.5], [5.31, 12.35, 33.41], [2.18, 3.68, 33.56], [2.08, 12.35, 33.46], [0.75, 12.6, 50.42], [3.73, 0.51, 50.2], [0.73, 0.46, 50.22], [3.75, 12.57, 50.4], [5.22, 1.19, 49.77], [2.17, 12.03, 49.8], [5.3, 12.07, 49.75], [2.24, 1.17, 49.68], [2.21, 0.62, 47.98], [5.23, 12.55, 48.02], [5.22, 0.58, 47.94], [2.2, 12.58, 47.94], [0.74, 1.18, 47.24], [3.72, 12.03, 47.21], [0.71, 12.05, 47.2], [3.68, 1.16, 47.22], [3.71, 0.63, 45.56], [0.69, 12.56, 45.55], [0.72, 0.61, 45.56], [3.74, 12.57, 45.52], [5.17, 1.17, 44.77], [2.22, 12.02, 44.73], [5.21, 12.03, 44.73], [2.25, 1.16, 44.74], [5.24, 12.56, 43.08], [2.22, 0.63, 43.08], [5.21, 0.61, 43.09], [2.18, 12.58, 43.04], [0.75, 1.17, 42.3], [3.72, 12.01, 42.26], [0.71, 12.03, 42.25], [3.68, 1.16, 42.26], [3.71, 0.63, 40.61], [0.69, 12.56, 40.6], [0.72, 0.61, 40.61], [3.74, 12.57, 40.57], [5.17, 1.17, 39.83], [2.22, 12.02, 39.78], [5.21, 12.03, 39.78], [2.25, 1.16, 39.79], [2.23, 0.63, 38.12], [5.24, 12.56, 38.13], [5.21, 0.61, 38.11], [2.2, 12.58, 38.11], [0.77, 1.17, 37.33], [3.71, 12.02, 37.32], [0.73, 12.03, 37.35], [3.67, 1.15, 37.25], [3.69, 0.66, 35.54], [0.7, 12.53, 35.69], [0.74, 0.64, 35.53], [3.74, 12.57, 35.6], [5.19, 1.3, 34.84], [2.18, 11.82, 34.95], [5.23, 11.9, 34.98], [2.27, 1.31, 34.7], [0.75, 3.47, 50.42], [3.73, 5.07, 50.2], [0.73, 5.02, 50.22], [3.75, 3.45, 50.4], [5.22, 5.75, 49.77], [2.17, 2.91, 49.8], [5.3, 2.94, 49.75], [2.24, 5.73, 49.68], [2.21, 5.18, 47.98], [5.23, 3.43, 48.02], [5.22, 5.15, 47.94], [2.2, 3.46, 47.94], [0.74, 5.74, 47.24], [3.72, 2.9, 47.21], [0.71, 2.92, 47.2], [3.68, 5.72, 47.22], [3.71, 5.19, 45.56], [0.69, 3.43, 45.55], [0.72, 5.17, 45.56], [3.74, 3.45, 45.52], [5.17, 5.73, 44.77], [2.22, 2.89, 44.73], [5.21, 2.91, 44.73], [2.25, 5.72, 44.74], [5.24, 3.44, 43.08], [2.22, 5.19, 43.08], [5.21, 5.17, 43.09], [2.18, 3.45, 43.04], [0.75, 5.73, 42.3], [3.72, 2.89, 42.26], [0.71, 2.91, 42.25], [3.68, 5.72, 42.26], [3.71, 5.19, 40.61], [0.69, 3.43, 40.6], [0.72, 5.17, 40.61], [3.74, 3.45, 40.57], [5.17, 5.73, 39.83], [2.22, 2.89, 39.78], [5.21, 2.91, 39.78], [2.25, 5.72, 39.79], [2.23, 5.18, 38.15], [5.25, 3.44, 38.15], [5.21, 5.17, 38.16], [2.2, 3.45, 38.13], [0.76, 5.74, 37.37], [3.72, 2.89, 37.35], [0.73, 2.9, 37.37], [3.68, 5.74, 37.34], [3.71, 5.26, 35.67], [0.71, 3.51, 35.76], [0.72, 5.21, 35.7], [3.76, 3.53, 35.74], [5.18, 5.8, 34.82], [2.23, 3.01, 35.05], [5.23, 3.0, 35.01], [2.28, 5.79, 34.76], [0.75, 8.04, 50.42], [3.73, 9.64, 50.2], [0.73, 9.58, 50.22], [3.75, 8.01, 50.4], [5.22, 10.32, 49.77], [2.17, 7.47, 49.8], [5.3, 7.51, 49.75], [2.24, 10.29, 49.68], [2.21, 9.74, 47.98], [5.23, 7.99, 48.02], [5.22, 9.71, 47.94], [2.2, 8.02, 47.94], [0.74, 10.3, 47.24], [3.72, 7.46, 47.21], [0.71, 7.49, 47.2], [3.68, 10.28, 47.22], [3.71, 9.75, 45.56], [0.69, 8.0, 45.55], [0.72, 9.73, 45.56], [3.74, 8.01, 45.52], [5.17, 10.3, 44.77], [2.22, 7.46, 44.73], [5.21, 7.47, 44.73], [2.25, 10.28, 44.74], [5.24, 8.0, 43.08], [2.22, 9.75, 43.08], [5.21, 9.74, 43.09], [2.18, 8.01, 43.04], [0.75, 10.3, 42.3], [3.72, 7.45, 42.26], [0.71, 7.47, 42.25], [3.68, 10.28, 42.26], [3.71, 9.75, 40.61], [0.69, 8.0, 40.6], [0.72, 9.73, 40.61], [3.74, 8.01, 40.57], [5.17, 10.3, 39.83], [2.22, 7.46, 39.78], [5.21, 7.47, 39.78], [2.25, 10.28, 39.79], [2.22, 9.76, 38.15], [5.24, 8.01, 38.15], [5.2, 9.75, 38.13], [2.18, 8.02, 38.12], [0.75, 10.3, 37.36], [3.73, 7.45, 37.38], [0.7, 7.47, 37.37], [3.66, 10.28, 37.3], [3.66, 9.7, 35.65], [0.71, 7.95, 35.71], [0.76, 9.67, 35.63], [3.74, 7.96, 35.71], [5.18, 10.18, 34.94], [2.22, 7.35, 35.25], [5.22, 7.54, 34.83], [2.24, 10.06, 34.76]], "relaxed_positions_A": [[5.25, 8.52, 7.18], [5.23, 1.68, 7.18], [2.24, 8.53, 7.2], [2.25, 1.69, 7.2], [5.43, 11.94, 8.69], [5.05, 5.1, 8.7], [3.69, 13.24, 8.35], [0.79, 6.4, 8.34], [0.74, 8.35, 8.39], [3.75, 1.51, 8.39], [0.77, 3.79, 8.39], [3.71, 10.64, 8.38], [3.75, 8.68, 8.34], [0.73, 1.84, 8.34], [3.69, 3.66, 8.29], [0.8, 10.5, 8.29], [0.8, 13.36, 8.24], [3.69, 6.52, 8.25], [2.39, 5.1, 8.87], [2.1, 11.94, 8.87], [2.24, 8.53, 9.81], [2.24, 1.68, 9.81], [5.23, 8.52, 9.79], [5.24, 1.67, 9.79], [4.97, 12.09, 10.48], [5.51, 5.25, 10.48], [2.31, 12.0, 10.68], [2.18, 5.16, 10.68], [2.05, 1.79, 11.84], [2.44, 8.63, 11.84], [3.7, 7.06, 11.87], [0.79, 0.22, 11.87], [0.73, 3.3, 11.89], [3.75, 10.14, 11.89], [0.54, 11.92, 11.89], [3.94, 5.08, 11.89], [3.75, 3.12, 11.83], [0.73, 9.96, 11.83], [3.86, 12.21, 12.09], [0.64, 5.37, 12.09], [0.78, 7.3, 11.9], [3.7, 0.45, 11.9], [5.1, 8.6, 12.07], [5.37, 1.76, 12.06], [2.25, 11.97, 13.33], [2.24, 5.13, 13.33], [5.19, 11.98, 13.48], [5.29, 5.13, 13.48], [2.3, 1.71, 13.83], [2.19, 8.55, 13.83], [5.23, 1.71, 13.99], [5.25, 8.56, 13.99], [2.42, 5.13, 15.24], [2.07, 11.97, 15.24], [0.73, 6.49, 15.36], [3.76, 13.33, 15.36], [3.59, 1.56, 15.36], [0.9, 8.4, 15.36], [3.75, 10.6, 15.37], [0.74, 3.75, 15.37], [0.93, 1.84, 15.37], [3.56, 8.68, 15.37], [0.7, 10.44, 15.37], [3.79, 3.6, 15.37], [3.81, 6.67, 15.38], [0.68, 13.52, 15.38], [5.39, 11.97, 15.52], [5.08, 5.13, 15.52], [5.22, 1.72, 16.72], [5.25, 8.56, 16.72], [2.31, 1.71, 16.91], [2.18, 8.55, 16.91], [2.18, 5.14, 17.25], [2.31, 11.98, 17.25], [5.25, 5.13, 17.44], [5.22, 11.97, 17.44], [5.08, 8.56, 18.64], [5.39, 1.72, 18.64], [0.68, 0.17, 18.79], [3.81, 7.01, 18.79], [3.79, 10.09, 18.79], [0.7, 3.25, 18.79], [3.56, 5.0, 18.79], [0.93, 11.84, 18.79], [0.74, 9.93, 18.79], [3.75, 3.09, 18.79], [0.9, 5.28, 18.8], [3.59, 12.12, 18.8], [3.76, 0.36, 18.8], [0.73, 7.2, 18.8], [2.07, 1.71, 18.92], [2.42, 8.55, 18.92], [5.25, 5.13, 20.17], [5.23, 11.97, 20.17], [2.19, 5.13, 20.33], [2.3, 11.98, 20.33], [5.29, 8.55, 20.68], [5.19, 1.71, 20.68], [2.24, 8.56, 20.83], [2.25, 1.71, 20.83], [5.42, 11.97, 22.08], [5.06, 5.13, 22.08], [0.59, 8.4, 22.21], [3.89, 1.56, 22.21], [3.73, 13.33, 22.21], [0.76, 6.49, 22.21], [0.76, 3.75, 22.21], [3.73, 10.6, 22.21], [3.92, 8.68, 22.21], [0.57, 1.84, 22.21], [3.69, 3.6, 22.21], [0.8, 10.44, 22.21], [0.81, 13.52, 22.22], [3.68, 6.67, 22.22], [2.4, 5.13, 22.36], [2.09, 11.97, 22.36], [2.23, 8.56, 23.57], [2.26, 1.72, 23.57], [5.3, 8.55, 23.75], [5.17, 1.71, 23.75], [5.17, 11.98, 24.09], [5.3, 5.14, 24.09], [2.26, 11.97, 24.28], [2.23, 5.13, 24.28], [2.09, 1.72, 25.49], [2.4, 8.56, 25.49], [3.68, 7.01, 25.63], [0.81, 0.17, 25.63], [0.8, 3.25, 25.63], [3.69, 10.09, 25.63], [0.57, 11.84, 25.63], [3.92, 5.0, 25.63], [3.73, 3.09, 25.64], [0.76, 9.93, 25.64], [3.89, 12.12, 25.64], [0.59, 5.28, 25.64], [0.76, 7.2, 25.64], [3.73, 0.36, 25.64], [5.06, 8.55, 25.76], [5.42, 1.71, 25.76], [2.25, 11.97, 27.01], [2.24, 5.13, 27.01], [5.19, 11.98, 27.17], [5.29, 5.13, 27.17], [2.3, 1.71, 27.52], [2.19, 8.55, 27.52], [5.23, 1.71, 27.68], [5.25, 8.56, 27.68], [2.36, 5.15, 28.94], [2.06, 11.95, 28.91], [0.72, 6.46, 29.13], [3.73, 13.33, 28.87], [3.58, 1.52, 29.02], [0.88, 8.43, 29.12], [3.77, 10.59, 29.07], [0.73, 3.81, 29.12], [0.92, 1.84, 29.0], [3.58, 8.67, 29.12], [0.66, 10.38, 29.08], [3.73, 3.63, 29.09], [3.78, 6.64, 29.02], [0.72, 13.53, 28.88], [5.42, 11.98, 29.09], [5.06, 5.14, 29.33], [5.24, 1.66, 30.27], [5.18, 8.43, 30.5], [2.23, 1.48, 30.47], [2.29, 8.63, 30.69], [2.23, 5.25, 31.23], [2.46, 12.21, 30.84], [5.22, 5.26, 31.29], [5.05, 12.37, 30.97], [5.37, 8.74, 32.52], [5.19, 2.0, 32.16], [0.69, 0.57, 32.33], [3.59, 7.24, 32.73], [3.78, 10.16, 32.36], [0.8, 3.05, 31.83], [3.56, 5.28, 32.77], [0.77, 12.24, 31.96], [0.69, 10.32, 32.22], [3.64, 3.02, 31.83], [0.91, 5.1, 32.73], [3.64, 12.05, 32.35], [3.76, 0.57, 32.42], [0.82, 7.17, 32.73], [2.23, 1.83, 32.63], [2.08, 8.8, 32.68], [5.24, 3.67, 33.51], [5.29, 12.33, 33.43], [2.23, 3.67, 33.58], [2.12, 12.37, 33.46], [0.74, 12.6, 50.46], [3.72, 0.52, 50.23], [0.72, 0.46, 50.26], [3.74, 12.58, 50.44], [5.21, 1.2, 49.81], [2.16, 12.03, 49.84], [5.29, 12.07, 49.78], [2.23, 1.17, 49.71], [2.2, 0.62, 48.02], [5.22, 12.56, 48.05], [5.21, 0.59, 47.98], [2.19, 12.59, 47.97], [0.73, 1.18, 47.28], [3.71, 12.03, 47.24], [0.7, 12.05, 47.24], [3.67, 1.16, 47.25], [3.7, 0.63, 45.59], [0.68, 12.56, 45.58], [0.71, 0.61, 45.59], [3.73, 12.58, 45.55], [5.16, 1.18, 44.81], [2.21, 12.02, 44.76], [5.2, 12.04, 44.76], [2.24, 1.16, 44.77], [5.23, 12.56, 43.11], [2.21, 0.63, 43.12], [5.2, 0.62, 43.12], [2.17, 12.58, 43.08], [0.74, 1.18, 42.33], [3.71, 12.02, 42.29], [0.7, 12.04, 42.29], [3.67, 1.16, 42.3], [3.7, 0.63, 40.65], [0.68, 12.56, 40.64], [0.71, 0.61, 40.65], [3.73, 12.58, 40.61], [5.16, 1.18, 39.86], [2.21, 12.02, 39.82], [5.2, 12.04, 39.82], [2.24, 1.16, 39.83], [2.22, 0.64, 38.15], [5.23, 12.57, 38.16], [5.2, 0.61, 38.14], [2.19, 12.58, 38.14], [0.75, 1.18, 37.36], [3.69, 12.02, 37.34], [0.72, 12.03, 37.37], [3.66, 1.15, 37.28], [3.68, 0.66, 35.56], [0.7, 12.55, 35.71], [0.72, 0.65, 35.56], [3.74, 12.57, 35.63], [5.19, 1.29, 34.87], [2.17, 11.83, 34.95], [5.23, 11.9, 35.01], [2.26, 1.3, 34.71], [0.74, 3.48, 50.46], [3.72, 5.08, 50.23], [0.72, 5.02, 50.26], [3.74, 3.46, 50.44], [5.21, 5.76, 49.81], [2.16, 2.91, 49.84], [5.29, 2.95, 49.78], [2.23, 5.74, 49.71], [2.2, 5.18, 48.02], [5.22, 3.43, 48.05], [5.21, 5.15, 47.98], [2.19, 3.47, 47.97], [0.73, 5.74, 47.28], [3.71, 2.91, 47.24], [0.7, 2.93, 47.24], [3.67, 5.73, 47.25], [3.7, 5.19, 45.59], [0.68, 3.44, 45.58], [0.71, 5.17, 45.59], [3.73, 3.46, 45.55], [5.16, 5.74, 44.81], [2.21, 2.9, 44.76], [5.2, 2.91, 44.76], [2.24, 5.72, 44.77], [5.23, 3.44, 43.11], [2.21, 5.19, 43.12], [5.2, 5.18, 43.12], [2.17, 3.46, 43.08], [0.74, 5.74, 42.33], [3.71, 2.9, 42.29], [0.7, 2.92, 42.29], [3.67, 5.72, 42.3], [3.7, 5.19, 40.65], [0.68, 3.44, 40.64], [0.71, 5.17, 40.65], [3.73, 3.46, 40.61], [5.16, 5.74, 39.86], [2.21, 2.9, 39.82], [5.2, 2.91, 39.82], [2.24, 5.72, 39.83], [2.21, 5.19, 38.18], [5.23, 3.44, 38.18], [5.2, 5.18, 38.18], [2.18, 3.46, 38.16], [0.74, 5.74, 37.4], [3.7, 2.89, 37.38], [0.72, 2.91, 37.4], [3.67, 5.74, 37.36], [3.69, 5.25, 35.68], [0.69, 3.51, 35.78], [0.72, 5.22, 35.69], [3.74, 3.52, 35.77], [5.15, 5.8, 34.83], [2.22, 3.0, 35.06], [5.21, 2.99, 35.03], [2.25, 5.77, 34.78], [0.74, 8.04, 50.46], [3.72, 9.64, 50.23], [0.72, 9.59, 50.26], [3.74, 8.02, 50.44], [5.21, 10.32, 49.81], [2.16, 7.47, 49.84], [5.29, 7.51, 49.78], [2.23, 10.3, 49.71], [2.2, 9.75, 48.02], [5.22, 7.99, 48.05], [5.21, 9.71, 47.98], [2.19, 8.03, 47.97], [0.73, 10.31, 47.28], [3.71, 7.47, 47.24], [0.7, 7.49, 47.24], [3.67, 10.29, 47.25], [3.7, 9.75, 45.59], [0.68, 8.0, 45.58], [0.71, 9.74, 45.59], [3.73, 8.02, 45.55], [5.16, 10.3, 44.81], [2.21, 7.46, 44.76], [5.2, 7.48, 44.76], [2.24, 10.28, 44.77], [5.23, 8.0, 43.11], [2.21, 9.76, 43.12], [5.2, 9.74, 43.12], [2.17, 8.02, 43.08], [0.74, 10.3, 42.33], [3.71, 7.46, 42.29], [0.7, 7.48, 42.29], [3.67, 10.29, 42.3], [3.7, 9.75, 40.65], [0.68, 8.0, 40.64], [0.71, 9.74, 40.65], [3.73, 8.02, 40.61], [5.16, 10.3, 39.86], [2.21, 7.46, 39.82], [5.2, 7.48, 39.82], [2.24, 10.28, 39.83], [2.21, 9.76, 38.18], [5.22, 8.01, 38.18], [5.19, 9.76, 38.16], [2.17, 8.02, 38.16], [0.74, 10.3, 37.4], [3.71, 7.46, 37.4], [0.69, 7.48, 37.39], [3.65, 10.28, 37.33], [3.65, 9.7, 35.67], [0.71, 7.95, 35.73], [0.75, 9.68, 35.66], [3.72, 7.96, 35.73], [5.18, 10.19, 35.0], [2.22, 7.33, 35.26], [5.21, 7.54, 34.84], [2.21, 10.08, 34.78]], "largest_force_eV_per_A": 0.08}, "notes_on_the_results": {"warnings": ["The slab of NbO₂ carries a field, by which its levels are put 0.31 eV higher at the interface than in its middle. The values are less sure for that.", "Alone, the slab of NbO₂ has states deep in its gap, as a face that isn't fully reconstructed does. Its bare levels, the dipole and the work may therefore be far from a real surface's, and so may the line-up where the crystals hardly bond.", "Alone, the slab of BeSiN₂ has states deep in its gap, as a face that isn't fully reconstructed does. Its bare levels, the dipole and the work may therefore be far from a real surface's, and so may the line-up where the crystals hardly bond.", "The joined cell has next to no gap in r²SCAN, so the offsets depend on how the states there are filled.", "The joined cell has rearranged, moving an atom of O in NbO₂ by 1.5 Å, and another search could end elsewhere."]}, "run_times": ["structure search with the learned potential PET-MAD and D3 (360 atoms): 1,101 s on 16 vCPUs (Intel Xeon).", "r²SCAN+rVV10 potentials and edges of a bulk crystal in our DFT code, 2 runs (16 to 48 atoms): 6 to 22 s each on 16 vCPUs (AMD EPYC).", "HSE06 band edges of a bulk crystal in our DFT code (48 atoms): 22 s on 60 vCPUs (AMD EPYC).", "HSE06 band edges of a bulk crystal in our DFT code (16 atoms): 7 s on 16 vCPUs (AMD EPYC).", "r²SCAN+rVV10 relaxation of a slab in our DFT code, 8 runs (168 to 360 atoms): 159 to 4,249 s each on 16 vCPUs (AMD EPYC, Intel Xeon).", "r²SCAN+rVV10 single point of a slab in our DFT code, 5 runs (168 to 360 atoms): 71 to 889 s each on 16 vCPUs (AMD EPYC, Intel Xeon)."]}